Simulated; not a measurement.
{"formula": "Y3S4", "space_group": "C2/m", "property": "Bader charges", "method": {"name": "r²SCAN, with Bader's analysis of the density", "program": "our DFT code", "known_error": "In our tests on over 100 crystals, our DFT code's and VASP's mean charges of an element differed by 0.01 e in the median, and by about 0.3 e at most, in perchlorates, where our DFT code's match a calculation with all the electrons."}, "notes": ["Sites are numbered by element in the order of the structure's list, and are given only where an element's atoms differ by 0.05 e or more.", "A Bader charge is not an oxidation state: in a salt it's usually smaller, and in an alloy it also counts how the atoms share the space.", "Our own script averages the atoms' charges, and gives any maximum of the density on a bond between two like atoms of a non-metal or metalloid to those atoms.", "Electrons between the atoms, as in an electride, count as an atom's unless the density has a maximum there."], "structure": {"cell": {"a": 12.972, "b": 3.924, "c": 6.88, "beta": 101.96}, "sites": [["Y", "2a", 0, 0, 0], ["Y", "4i", 0.2399, 0, 0.7405], ["S", "4i", 0.1338, 0, 0.3599], ["S", "4i", 0.3751, 0, 0.1167]], "relaxed_in": "r²SCAN", "starting_structure": "a guess, made by putting other elements into another crystal's structure, and relaxing or resizing it with learned potentials"}, "values": {"mean_charges_e": {"Y": 1.93, "S": -1.45}, "charges_of_unlike_sites_e": {"S1": -1.4, "S2": -1.5}, "mean_basin_volumes_Å3": {"Y": 14.8, "S": 31.5}}, "ground_state": {"method": "r²SCAN", "program": "our DFT code", "energy_above_hull_meV_per_atom": 0, "magnetic_order": "none"}, "run_times": {"this_property": ["Our DFT code, r²SCAN single point with Bader charges (7 atoms, 600 k-points): 9 s on 16 vCPUs (AMD EPYC)."]}}